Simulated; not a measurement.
{"formula": "Rb3Pd2O4", "space_group": "Cmcm", "property": "magnetic ground state among collinear orders", "method": {"name": "r²SCAN", "program": "dft", "known_error": "On oxides and halides that come out as metals without a U in our tests, it told rightly whether a magnet has a net moment or is an antiferromagnet in 25 of 44, and gave moments to 32 of 38 that have no magnetic order. Its competing phases and elements may have used any of our builds. Put on one zero, their energies agreed within 0.13 meV per atom in nine of ten, but about one magnetic run in fifty ended in another state."}, "notes": ["The moments are spins alone, and a site's is that within a sphere whose radius is about 0.4 of its atom's shortest bond.", "A label such as Pd1 counts that element's sites, in the structure's order.", "Without a U, r²SCAN can turn an insulating oxide or halide with moments into a metal.", "r²SCAN can give a metal moments that are too large, or that the real one lacks, and can choose the wrong order."], "caution": "Some of these results are doubtful; see the notes after them.", "values": {"magnetic_order": "ferromagnetic", "kind_of_order_is_decided_in_this_method": false, "net_moment_μB_per_formula_unit": 1.0, "magnetisation_T": 0.067, "site_moments_μB": {"Pd1": 0.23, "Pd2": 0.2, "O": 0.12}, "spin_polarisation_at_fermi_level_percent": -100, "whole_band_gap_of_the_insulating_spin_eV": 2.39, "list_of_orders": [{"order": "parallel spins", "energy_meV_per_magnetic_atom": 0}, {"order": "spins opposed in none of the Pd1–Pd1 pairs at 5.72 Å and half at 5.79 Å", "energy_meV_per_magnetic_atom": 2.0}, {"order": "spins opposed in none of the Pd1–Pd1 pairs at 5.72 Å and all at 5.79 Å", "energy_meV_per_magnetic_atom": 2.3}, {"order": "spins opposed in all of the Pd1–Pd1 pairs at 5.72 Å and none at 5.79 Å (0.2 μB on only half of the Pd)", "energy_meV_per_magnetic_atom": 4.3}]}, "structure": {"cell": {"a": 6.31, "b": 9.7, "c": 11.43}, "sites": [["Rb", "4c", 0, 0.284, 0.25], ["Rb", "8f", 0, 0.3509, 0.5718], ["Pd", "4a", 0, 0, 0], ["Pd", "4c", 0, 0.928, 0.25], ["O", "16h", 0.2056, 0.0764, 0.6157]], "relaxed_in": "r²SCAN", "starting_structure": "a guess, made by putting other elements into another crystal's structure, and relaxing or resizing it with learned potentials"}, "ground_state": {"method": "r²SCAN", "program": "dft", "energy_above_hull_meV_per_atom": 0}, "notes_on_the_results": {"notes": ["By their coarse meshes of k-points, the list's energies can be several meV off.", "The polarisation is averaged over about 0.1 eV, and is negative since it favours the minority spin.", "The magnetic order is undecided, since the lowest states are too close to rank with confidence. One of them has opposed spins and no net moment, and the values are for another.", "This is the lowest state found from 12 collinear starts. The list's distances and energies, per Pd, are from rougher runs with fewer k-points, on the structure relaxed from parallel spins. With the full k-points, and relaxed only where that promised a gain, the best other state lies 2.0 meV per Pd higher. The list leaves out further states, from +4.5 up.", "It is a half-metal, with its gap in the majority spin."]}}